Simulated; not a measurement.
{"series": "Local modes of v_Si–F_i in silicon, by charge", "what_changes": "the charge", "about": "These values are gathered from the members' own records, and the series may have further members that aren't given here. A pair of members is compared in the methods that have both. The methods disagree on it if two put it in opposite orders, each by more than any stated margin, and it's otherwise too close to tell if one is within that margin. Signs are counted likewise. A percentage is null where the mean size is within the margin. Agreement between methods doesn't show that they're right.", "quantities": [{"quantity": "the harmonic wavenumber of the highest local vibrational mode of the defect's light atoms and their neighbours, in cm⁻¹", "methods_and_checks": ["Plane-wave PAW DFT in VASP, by finite displacements, in cells of 64 to 224 sites. Each method relaxes the defect itself, on one fixed lattice. A mode counts as local only outside the host's phonon bands, so a defect with none may still vibrate faster than one whose mode lies in a gap between them. Another method's value is for the mode that is highest in r²SCAN, though it may not be that method's own highest. It's r²SCAN's value times their ratio, which may be from a smaller cell or fewer k-points. A small v is a vacancy. For modes of heavier atoms, r²SCAN passed a check against 45 measured lines in semiconductors, with none in an oxide. It found no mode for one. Its harmonic values of the rest were 2.0% off on average and 9% at worst, and its changes between defects in one host were 8% off, with the right sign in 269 of the 270 that were over 3%. HSE06 was about 2% off, and PBEsol and RPBE 3 to 4% too low."], "members": [{"member": "-1", "note": "In r²SCAN it lies 51% above the host's phonon bands. The light atom with the largest share is F (58%), which is nearest to Si at 1.63 Å. Its spin is undecided.", "r²SCAN": 783.0, "HSE06": 796.0, "PBEsol": 721.0, "RPBE": 725.0}, {"member": "+1", "note": "In r²SCAN it lies 37% above the host's phonon bands. The light atom with the largest share is F (55%), which is nearest to Si at 1.65 Å. Its form may be metastable in r²SCAN.", "r²SCAN": 713.0, "HSE06": 722.0, "PBEsol": 661.0, "RPBE": 652.0}], "agreement": {"margin": 10.0, "all methods": {"on_each_member's_sign": {"agree": 2, "disagree": 0}, "on_each_pair's_order": {"agree": 1, "disagree": 0}}, "HSE06 against r²SCAN": {"on_each_member's_sign": {"agree": 2, "disagree": 0}, "on_each_pair's_order": {"agree": 1, "disagree": 0}, "mean_difference": 11.0, "mean_absolute_difference_as_percent_of_the_mean_size": 1.5, "mean_absolute_difference_in_changes_between_members_as_percent_of_their_mean_size": 5.7}, "PBEsol against r²SCAN": {"on_each_member's_sign": {"agree": 2, "disagree": 0}, "on_each_pair's_order": {"agree": 1, "disagree": 0}, "mean_difference": -57.0, "mean_absolute_difference_as_percent_of_the_mean_size": 7.6, "mean_absolute_difference_in_changes_between_members_as_percent_of_their_mean_size": 14.3}, "RPBE against r²SCAN": {"on_each_member's_sign": {"agree": 2, "disagree": 0}, "on_each_pair's_order": {"agree": 1, "disagree": 0}, "mean_difference": -59.5, "mean_absolute_difference_as_percent_of_the_mean_size": 8.0, "mean_absolute_difference_in_changes_between_members_as_percent_of_their_mean_size": 4.3}}}]}